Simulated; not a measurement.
{"series": "Adsorption of trimethylsilyl compounds, Me3SiX, on aminated monoclinic HfO₂(001), with 3.8 bridging NH₂ and 3.8 bridging OH per nm²", "what_changes": "the group X", "about": "These values are gathered from the members' own records, and the series may have further members that aren't given here. A pair of members is compared in the methods that have both. The methods disagree on it if two put it in opposite orders, each by more than any stated margin, and it's otherwise too close to tell if one is within that margin. Signs are counted likewise. A percentage is null where the mean size is within the margin. Agreement between methods doesn't show that they're right.", "quantities": [{"quantity": "adsorption energy, in eV", "methods_and_checks": ["Plane-wave PAW DFT, with one adsorbate in a periodic slab's cell. A learned potential proposed the poses, r²SCAN+rVV10 relaxed the best, and the other functionals took its lowest structure, which they relaxed again on metals and left as it was elsewhere, so another form may be lower in them. Each value is for the lowest structure found in which the adsorbate stays whole, counted from the clean slab and the free adsorbate, and is negative for binding. A member that reacted in every start, or in effect in its lowest structure, is missing. Reactions weren't searched for and no barrier was calculated, so a member with no remark on a lower product may be only metastable too. Members can also differ in their cell, as each one's coverage shows, and unlike surfaces in their slab's thickness and in how fully they're ended."], "members": [{"member": "SiHMe3", "note": "0.9 per nm²; H bonded to the surface's Hf at 2.33 Å; counted from a metastable form of the clean slab; its class is unchecked against measurements", "r²SCAN+rVV10": -0.6, "rev-vdW-DF2": -0.48, "RPBE-D3": -0.57, "HSE06-D3": -0.72, "ωB97M-V": -0.65}, {"member": "SiMe4", "note": "0.9 per nm²; no bond to the surface; counted from a metastable form of the clean slab; its class is unchecked against measurements", "r²SCAN+rVV10": -0.5, "rev-vdW-DF2": -0.38, "RPBE-D3": -0.53, "HSE06-D3": -0.62, "ωB97M-V": -0.55}, {"member": "SiMe3Cl", "note": "0.9 per nm²; Cl partly bonded to the surface's Hf at 3.42 Å; counted from a metastable form of the clean slab; the search also met a lower product of a reaction, at -1.07 eV in r²SCAN+rVV10; its class is unchecked against measurements", "r²SCAN+rVV10": -0.54, "rev-vdW-DF2": -0.43, "RPBE-D3": -0.52, "HSE06-D3": -0.66, "ωB97M-V": -0.59}, {"member": "SiMe3(NMe2)", "note": "0.9 per nm²; hydrogen-bonded; counted from a metastable form of the clean slab; its class is unchecked against measurements", "r²SCAN+rVV10": -0.72, "rev-vdW-DF2": -0.6, "RPBE-D3": -0.76, "HSE06-D3": -0.86, "ωB97M-V": -0.78}, {"member": "SiMe3(NHSiMe3)", "note": "0.9 per nm²; H partly bonded to the surface's Hf at 2.74 Å, hydrogen-bonded; counted from a metastable form of the clean slab; its class is unchecked against measurements", "r²SCAN+rVV10": -0.94, "rev-vdW-DF2": -0.74, "RPBE-D3": -0.97, "HSE06-D3": -1.14, "ωB97M-V": -1.03}], "agreement": {"margin": 0.05, "all methods": {"on_each_member's_sign": {"agree": 5, "disagree": 0}, "on_each_pair's_order": {"agree": 7, "disagree": 0, "too_close_to_tell": 3}}, "rev-vdW-DF2 against r²SCAN+rVV10": {"on_each_member's_sign": {"agree": 5, "disagree": 0}, "on_each_pair's_order": {"agree": 8, "disagree": 0, "too_close_to_tell": 2}, "mean_difference": 0.134, "mean_absolute_difference_as_percent_of_the_mean_size": 20.3, "mean_absolute_difference_in_changes_between_members_as_percent_of_their_mean_size": 17.0}, "RPBE-D3 against r²SCAN+rVV10": {"on_each_member's_sign": {"agree": 5, "disagree": 0}, "on_each_pair's_order": {"agree": 7, "disagree": 0, "too_close_to_tell": 3}, "mean_difference": -0.01, "mean_absolute_difference_as_percent_of_the_mean_size": 4.5, "mean_absolute_difference_in_changes_between_members_as_percent_of_their_mean_size": 17.9}, "HSE06-D3 against r²SCAN+rVV10": {"on_each_member's_sign": {"agree": 5, "disagree": 0}, "on_each_pair's_order": {"agree": 9, "disagree": 0, "too_close_to_tell": 1}, "mean_difference": -0.14, "mean_absolute_difference_as_percent_of_the_mean_size": 21.2, "mean_absolute_difference_in_changes_between_members_as_percent_of_their_mean_size": 17.0}, "ωB97M-V against r²SCAN+rVV10": {"on_each_member's_sign": {"agree": 5, "disagree": 0}, "on_each_pair's_order": {"agree": 9, "disagree": 0, "too_close_to_tell": 1}, "mean_difference": -0.06, "mean_absolute_difference_as_percent_of_the_mean_size": 9.1, "mean_absolute_difference_in_changes_between_members_as_percent_of_their_mean_size": 8.5}}}]}